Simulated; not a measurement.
{"formula": "Y3PtSi3", "space_group": "Imm2", "property": "orbital make-up of the electronic states", "method": {"name": "r²SCAN, with Löwdin's projections of the states", "program": "our DFT code", "known_error": "In our tests on 61 crystals, our DFT code and VASP agreed within 0.05 eV on a centre and 1 point on a share nine times in ten, but another choice of orbitals often changes a share by 10 to 60% of itself, and typically moves a centre by 0.1 eV, or by 0.3 for an early metal's d and 0.7 for a metal's p."}, "notes": ["Our DFT code projects the states on free atoms' orbitals, made orthogonal by Löwdin's method, and our own script averages over energy, so counts and shares are approximate.", "A shell's centre is the mean energy of the middle 80% of its filled states, over all its element's atoms, and its marks are the means around their 10% and 90% points. Its count includes its share of the bonds, so a formally empty shell has one too.", "Energies are from the Fermi level, and states are counted down to −12 eV, or −17 for Y 4d and Si 3p. A shell may have gaps between its marks, so its centre is a mean and needn't be a level. Weight in a distant band can pull a mark far out, and the centre too.", "Densities of states are of both spins, and are converged to about 5%, except beside narrow peaks and in dips. Those at the Fermi level are averaged over about 0.1 eV, so beside a steep edge they take in its tail.", "The rest of the states lies in shells that aren't named, such as most elements' outer s, or in no orbital, as between the atoms. Most metals' empty p shells aren't projected on, so their neighbours' counts and shares take in part of that weight.", "The d shell of Y is wide enough to take in part of the neighbours' states, so its weight in the filled states and at the Fermi level can be too high.", "These states are calculated without spin–orbit coupling, which would split Pt 5d."], "caution": "The crystal's structure or ground state is in some doubt; see the notes after the results.", "values": {"filled_shells": {"Y 4d": {"electrons_per_atom": 2.1, "centre_eV": -2.29, "lower_mark_eV": -6.8, "upper_mark_eV": -0.3}, "Pt 5d": {"electrons_per_atom": 9.0, "centre_eV": -4.03, "lower_mark_eV": -5.5, "upper_mark_eV": -2.1}, "Si 3p": {"electrons_per_atom": 3.0, "centre_eV": -3.06, "lower_mark_eV": -6.4, "upper_mark_eV": -0.8}}, "states_at_the_fermi_level_per_eV_per_atom": 0.62, "mean_states_per_eV_per_atom_in_ranges_from_the_fermi_level": {"−1.5 to 0 eV": 0.58, "−0.3 to 0 eV": 0.55, "0 to 0.3 eV": 0.63, "0 to 1.5 eV": 0.47}, "shares_at_the_fermi_level_percent": {"Y 4d": 63, "Si 3p": 18, "Pt 5d": 6, "the rest": 13}, "states_at_the_fermi_level_per_eV_per_atom_of_its_element": {"Y 4d": 0.92, "Pt 5d": 0.26, "Si 3p": 0.26}}, "structure": {"cell": {"a": 3.952, "b": 4.205, "c": 17.89}, "sites": [["Y", "2a", 0, 0, 0], ["Y", "2a", 0, 0, 0.3686], ["Y", "2b", 0, 0.5, 0.6844], ["Pt", "2b", 0, 0.5, 0.1188], ["Si", "2a", 0, 0, 0.5381], ["Si", "2a", 0, 0, 0.8305], ["Si", "2b", 0, 0.5, 0.2491]], "relaxed_in": "r²SCAN", "starting_structure": "a guess, made by putting other elements into a known structure and scaling its cell"}, "ground_state": {"method": "r²SCAN", "program": "our DFT code", "energy_above_hull_meV_per_atom": 54, "magnetic_order": "ferromagnetic", "kind_of_order_is_decided_in_this_method": false}, "notes_on_the_results": {"notes": ["Within 1.5 eV of the Fermi level the density of states, per eV and atom and averaged over about 0.1 eV, is highest (0.71) at −0.75 eV. It stays above half of that from −2.43 to +1.33 eV, which reaches beyond those 1.5 eV. Within 1.5 eV of the Fermi level it is lowest (0.21) at the upper end of that range.", "The remaining notes are on the crystal's structure and ground state.", "Another structure of this formula, one built by analogy with a form of Sc₃PtSi₃, in space group Pnma, lies 39 meV per atom below the crystal.", "The magnetic order is undecided, since the lowest states are too close to rank with confidence. DFT often gives a metal weak moments that the real one lacks, so this one's may not be real."]}, "run_times": {"this_property": ["Our DFT code, r²SCAN single point with density of states, 2 runs (7 atoms, 17×17×17 k-mesh for the density of states, spin-polarised): 2.9 min (9×9×9 k-mesh) and 4.6 min (14×14×14 k-mesh) on 16 vCPUs (Intel Xeon)."]}}